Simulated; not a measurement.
{"capacitor": "A film of wurtzite Al₀.₆₇Sc₀.₃₃N (0001), 8 cation planes thick, at the polar bulk's lattice, between Ru(0001) electrodes, polarised upwards, with one N moved from the film's outermost layer into the electrode at the top face", "model": "It's a periodic stack at 0 K, which starts as one domain with abrupt, coherent interfaces, though the search may move their outermost anions. One slab of the electrode joins the film's top to the next image's bottom, which shorts the capacitor. The cell's area is 82.9 Å², each plane has 9 of the film's cations, and the electrodes are strained onto it. The alloy is one ordered arrangement, with the same composition in every layer, and its rarer cations in zigzag chains of neighbours across the film, so its gap can differ from a random alloy's. Unless a change is named, the film starts stoichiometric, in whole bilayers. Polarisation is counted from the flat, layered form's, so it points to the metal-polar face.", "method": "Plane-wave PAW DFT in VASP 6.6.1 at 520 eV, with 2 irreducible k-points, Gaussian smearing of 0.15 eV and no spin. For each face the learned potential PET-MAD proposed structures, from a basin-hopping search of the registry and the outermost atoms' places, at one orientation of the electrode. Where it found several low ones, they were ranked by three DFT steps each, in a film of 6 cation planes whose middle was held as in the bulk. The whole stack's atoms and its third cell vector were then relaxed in r²SCAN+rVV10, with PET-MAD proposing the steps. Every other method is a single point on that structure. In that relaxed stack PET-MAD tried 9 anions to take and 24 places for the atom. After three DFT steps its best starts had 0.00 eV and 0.28 eV over the one that was relaxed in r²SCAN+rVV10, as a neutral cell. The defect repeats every 83 Å² (1.2×10¹⁴ cm⁻²), with its nearest image 9.8 Å away. A defect can trade electrons with the electrodes, and a charged one is then a sheet of charge, which can cost more than a dilute one would. No atom enters or leaves the cell. Where atoms took each other's sites, the defect is given where it ended. The emptied site is carried with the cation planes beside it. The bands' shifts are those of the electrostatic potential at the cations. A barrier is the distance from the Fermi level to the film's band edge, extrapolated to its outermost cations along the straight line of the electrostatic potential at its middle's atoms, whose slope is the field. In a polar (001) fluorite that line is fitted with a tail from each face, which falls to 31% a plane, so its field is the one that the middle would have without the faces' distortions. r²SCAN+rVV10's edges are those of a crystal that repeats the film's middle, on a Γ-centred mesh and without spin–orbit coupling. A layer's offset is null where it lacks a fifth or more of the bulk's anions.", "known_errors": "These energies have no measured values to be checked against. Faces of nearly the same energy can have very different barriers, and the search can miss a lower one. Between HfO₂, Hf₀.₅Zr₀.₅O₂ and ZrO₂ on one electrode, beyond the usual shift between those films, 30% of the barriers differed by over 0.25 eV (14% of their mean), and the worst by 2.5 eV, which can reverse the change on switching. So such a difference may come from the face that was found, and not from the film or electrode.", "numerical_checks": "The relaxation took 7 DFT points, and left a largest force of 0.028 eV/Å. A single point with spin ended with no moment over 0.05 µB.", "the_film's_bulk": {"lattice": "stress-free", "atoms_in_its_cell": 12, "that_cell's_r²SCAN+rVV10_edges_A": [5.636, 5.657, 4.96], "angles_deg": [90.0, 90.0, 119.9], "gaps_eV": {"r²SCAN+rVV10": 3.28, "PBEsol": 2.8, "LDA": 2.75, "RPBE": 2.94, "TASK": 3.93, "HSE06": 4.2}, "the_polar_phase's_r²SCAN+rVV10_polarisation_across_the_film_uC_per_cm2": 106.3, "its_PBEsol_optical_permittivity": 5.7}, "the_electrodes": {"crystal": "hcp Ru", "face": "Ru(0001)", "r²SCAN+rVV10_bulk_a_b_c_A": [2.699, 2.699, 4.255], "principal_strains_to_fit_the_film_percent": [0.8, 0.3], "atomic_planes": 6, "atoms_in_its_first_plane": {"Ru": 13}}, "energy_to_make_it_eV": {"r²SCAN+rVV10": 3.16, "PBEsol": 2.66, "LDA": 2.63, "RPBE": 2.95, "the_methods_agree_in_sign": "yes", "PBEsol_on_a_finer_k-mesh": 2.73}, "without_the_defect": {"outcome": "It stays polar, with 102% of the bulk's polarisation across its middle.", "r²SCAN+rVV10_barriers_at_the_bottom_and_top_eV": {"for_electrons": [1.45, 1.74], "for_holes": [1.89, 1.6]}, "r²SCAN+rVV10_upward_field_MV_per_cm": 1.7}, "r²SCAN+rVV10_surroundings": {"the_emptied_site": {"height_above_the_bottom_cation_plane_A": 17.01, "its_nearest_atoms_before_A": "Al 1.89; Al 1.90; Sc 2.13; Sc 2.15; Ru 2.89", "and_after_A": "Al 2.15; Al 2.16; Sc 2.36; Ru 2.39; Sc 2.53"}, "the_moved_or_added_atom": {"height_above_the_bottom_cation_plane_A": 20.57, "its_nearest_atoms_A": "Ru 1.91; Ru 1.98; Ru 2.01; Ru 2.08; Ru 2.10; Ru 2.56", "Bader_charge_e": -0.98, "depth_past_the_electrode's_first_plane_of_metal_A": 0.59}, "electrons_that_the_electrode's_own_atoms_gain_at_the_bottom_and_top_by_Bader": [0.06, 0.4], "cation_planes_from_the_bottom": {"height_A": [0.0, 2.47, 4.95, 7.43, 9.92, 12.41, 14.87, 17.52], "cations'_offset_above_their_layer's_anions_A": [0.49, 0.5, 0.5, 0.5, 0.51, 0.5, 0.49, 0.67], "that_offset_in_the_bulk_A": [0.5, 0.5, 0.5, 0.5, 0.5, 0.5, 0.5, 0.5], "states_at_the_Fermi_level_per_eV_and_cation": [0.028, 0.003, 0.00039, 7.5e-05, 0.00021, 0.00099, 0.0079, 0.056], "cations'_mean_Bader_charge_e": [2.2, 2.23, 2.23, 2.23, 2.23, 2.22, 2.22, 2.06], "that_offset_without_the_defect_A": [0.51, 0.51, 0.51, 0.52, 0.52, 0.51, 0.51, 0.55], "the_defect's_shift_of_the_bands_against_the_Fermi_level_eV": [-0.02, -0.06, -0.11, -0.17, -0.25, -0.28, -0.27, -0.27]}}, "r²SCAN+rVV10_structure": {"formula": "Al48N72Sc24Ru78", "cell_A": [[0.0, 9.81, 0.0], [-8.455, 4.905, 0.0], [-2.335, 4.496, 33.097]], "only_these_atoms_are_printed": "those within 4.5 Å of the defect", "the_emptied_site_x_y_z_A": [-5.87, 9.79, 17.01], "atoms_x_y_z_A": "N -6.72 11.59 14.31; N -6.73 7.99 14.33; N -3.66 9.78 14.47; N -0.83 4.88 14.48; Sc -5.73 9.79 14.48; Al -0.04 6.56 14.94; Al -5.66 13.00 14.95; Al -2.85 11.45 14.95; Al -0.05 3.20 14.95; Al -2.85 8.12 14.95; Al -5.67 6.57 14.97; N -8.42 11.56 16.80; N -5.59 12.87 16.83; N -8.45 8.00 16.83; N -2.77 1.73 16.84; N -2.76 8.01 16.84; N -5.60 6.70 16.86; Sc -1.00 4.89 17.39; Al -3.80 3.21 17.48; Al -3.79 6.54 17.48; Sc -3.58 9.77 17.58; Al -6.77 7.95 17.64; Al -6.75 11.65 17.67; Ru -6.32 9.77 19.35; Ru -0.16 2.87 19.92; Ru -4.70 11.68 20.01; Ru -5.92 7.01 20.01; Ru -0.84 5.70 20.01; Ru -2.80 3.69 20.02; Ru -8.00 5.18 20.03; Ru -2.07 10.89 20.03; Ru -7.29 12.45 20.05; Ru -1.47 8.24 20.05; Ru -3.39 6.35 20.08; Ru -4.04 8.93 20.09; N -7.76 9.48 20.57; Ru -6.46 5.60 22.08; Ru -7.07 8.23 22.09; Ru -5.80 12.75 22.10; Ru -0.60 1.45 22.10; Ru -8.41 13.52 22.13; Ru -5.15 10.13 22.13; Ru -7.74 10.88 22.14; Ru -4.50 7.47 22.14; Ru -1.27 4.10 22.15; Ru -1.89 6.74 22.17; Ru -0.15 2.96 24.22; Ru -6.65 9.75 24.23; Ru -0.81 5.62 24.25"}, "notes_on_the_results": {"doubts": ["At one face or both, the electrode's atoms moved by a median of up to 0.5 Å against the film, so the energy includes its sliding or rearranging."]}, "run_times": ["r²SCAN+rVV10 relaxation of the film's bulk crystal in VASP (12 atoms): 1,844 s on 32 vCPUs (AMD EPYC).", "r²SCAN+rVV10, PBEsol, LDA, RPBE, TASK band edges of the film's bulk crystal in VASP (12 atoms): 82 s on 32 vCPUs (Intel Xeon).", "HSE06 band edges of the film's bulk crystal in VASP (12 atoms): 927 s on 32 vCPUs (AMD EPYC).", "r²SCAN+rVV10 Berry phases and PBEsol optical permittivity of the film's bulk crystal in VASP (12 atoms): 672 s on 32 vCPUs (AMD EPYC).", "r²SCAN+rVV10 relaxation of an electrode's bulk crystal in VASP (2 atoms): 217 s on 16 vCPUs (AMD EPYC).", "search for an interface's structure with the learned potential PET-MAD, 2 runs (150 atoms): 624 to 887 s each on 32 vCPUs (Intel Xeon).", "first relaxation of a capacitor with the learned potential PET-MAD, 4 runs (186 to 222 atoms): 15 to 21 s each on 8 vCPUs (AMD EPYC, Intel Xeon).", "r²SCAN+rVV10 relaxation of a capacitor in VASP, with steps from PET-MAD, 7 runs (186 to 222 atoms): 2,527 to 7,104 s each on 32 vCPUs (AMD EPYC, Intel Xeon).", "search for a defect's site with the learned potential PET-MAD (222 atoms): 292 s on 32 vCPUs (AMD EPYC).", "r²SCAN+rVV10 single point of a capacitor in VASP, with Bader charges by critic2, 2 runs (222 atoms): 1,752 to 2,058 s each on 32 vCPUs (Intel Xeon).", "PBEsol, LDA, RPBE single points of a capacitor in VASP, 2 runs (222 atoms): 1,662 to 2,352 s each on 32 vCPUs (AMD EPYC).", "PBEsol single point of a capacitor in VASP, 2 runs (222 atoms): 2,144 to 3,032 s each on 32 vCPUs (AMD EPYC).", "r²SCAN+rVV10 single point of a capacitor with spin in VASP, 2 runs (222 atoms): 4,438 to 5,833 s each on 32 vCPUs (AMD EPYC).", "TASK single point of a capacitor in VASP (222 atoms): 1,996 s on 32 vCPUs (Intel Xeon).", "r²SCAN+rVV10 band edges and Berry phase of a crystal that repeats the film's middle in VASP (12 atoms): 115 s on 32 vCPUs (AMD EPYC)."]}